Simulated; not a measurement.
{"title": "Ordered monolayers of R–PO(OH)₂ (R = octyl) on bare Co(0001)", "method": "Plane-wave PAW DFT in VASP 6.6.1, at 0 K with no vibrations. rev-vdW-DF2 relaxed the structures, and r²SCAN+rVV10, optB88-vdW and BEEF-vdW are single points on those. The three vdW-DFs use VASP's recommended PAW datasets at 500 eV, and r²SCAN+rVV10 harder ones at 600 eV. The single points have real-space projectors, a dipole correction and on a metal a finer mesh of k-points than the relaxations. Smearing is Gaussian, of 0.15 eV on a metal and otherwise 0.03, and energies are extrapolated to none. At each density, rigid molecules with extended chains were packed from random starts, the learned potential PET-MAD-S with D3 relaxed and varied the best of those, and DFT relaxed the lowest few. The free molecule is the lowest of up to four conformers, with its chain extended. Where a layer seemed to lie too high it had a further start, which was built from a like layer with another tail or on a like face, or came from a longer search on the potential. The face is a ferromagnet, with collinear spins.", "known_errors": "This kind of calculation missed our marks against measured monolayers, each of which was compared at its measured density, or else at the one with the lowest energy per molecule. For 33 layers the change of work function was off by 0.5 to 0.6 eV (69 to 87%, by the functional), mostly too negative, which is about as poor as guessing one value. Only 8 of those were measured from a clean face, and there rev-vdW-DF2 was off by 0.4 eV (56%). The tilts of 22 were off by 23° (109%), mostly too large. The thicknesses of 13 were off by 18%, and the densities of 18 by 19%, both mostly too small. The energies are unchecked. A second, harder search of 55 random layers found a packing over 0.1 eV lower for 3 of them, by up to 0.3 eV (16%). It moved their changes of work function, which depend strongly on the packing, by about 0.14 eV (12%) on average, and by up to 1.6 eV. Finer k-points moved 16 layers' energies by at most 0.02 eV (0.3% on average). The layer is a perfect crystal with at most three molecules in its cell, on a flat face. So small a cell can space the heads unevenly, which overstates a layer's crowding. A real layer has disordered chains, domains and pinholes, and may rebuild the face, as thiolates do on Cu, Ag and Au by binding adatoms. The search started from the stated form of the head, with acidic protons free to move, so another form may be lower. No barrier to forming the layer, or to its falling apart, was calculated. The energies leave out the entropy that a gas loses on binding, and any solvent, so they don't by themselves say which density forms. ", "face": {"name": "bare Co(0001)", "made": "The slab was cut from the bulk crystal, with 4 atomic layers. The lowest 2 are held at the bulk's places. It keeps the lattice constants of r²SCAN+rVV10, and was relaxed again in each layer's own cell."}, "molecule": {"formula": "C₈H₁₉O₃P", "smiles": "OP(=O)(O)CCCCCCCC", "R": "octyl"}, "equation": "R–PO(OH)₂ → RPO₃* + H₂", "notation": "* marks what is on the face, and a negative energy is downhill from the clean face and the gas. A tilt is from the face's normal, and the thickness runs from the clean face's highest atom to each molecule's highest, both other than H, and is averaged over the cell's molecules. The change of work function is that of the vacuum level over the face, against that under the slab. The change of moment is the whole cell's spin less the clean slab's, and is uncertain by about 0.2 μB, a third of a thiolate's.", "layers": [{"molecules_per_nm²": 4.76, "area_per_molecule_Å²": 21.0, "molecules_in_the_cell": 1, "k_points": "10×10, and 7×7 in r²SCAN+rVV10", "energy_of_the_equation_per_molecule_eV": {"rev-vdW-DF2": -2.01, "r²SCAN+rVV10": -2.54, "optB88-vdW": -2.45, "BEEF-vdW": -1.34}, "energy_per_area_in_rev-vdW-DF2_eV_per_nm²": -9.6, "change_of_work_function_eV": {"rev-vdW-DF2": -1.85, "r²SCAN+rVV10": -1.89, "optB88-vdW": -1.77, "BEEF-vdW": -1.59}, "change_of_moment_per_molecule_μB": {"rev-vdW-DF2": 0.6, "r²SCAN+rVV10": 0.8, "optB88-vdW": 0.6, "BEEF-vdW": 0.6}, "work_function_of_the_clean_slab_eV": {"rev-vdW-DF2": 5.22, "r²SCAN+rVV10": 5.12, "optB88-vdW": 5.24, "BEEF-vdW": 5.14}, "tilt_of_each_tail_degrees": [38], "thickness_Å": 10.9, "gauche_bonds_within_the_cell's_tails": 0, "each_molecule's_bonds_to_the_face_Å": ["O–Co 2.01, O–Co 2.03, O–Co 2.06, O–Co 2.14, O–Co 2.16, O–Co 2.20"], "packings_relaxed_with_the_potential": 78, "DFT's_other_packings_above_it_eV_per_molecule": [0.01, 0.13]}, {"molecules_per_nm²": 3.81, "area_per_molecule_Å²": 26.3, "molecules_in_the_cell": 1, "k_points": "7×10, and 5×7 in r²SCAN+rVV10", "energy_of_the_equation_per_molecule_eV": {"rev-vdW-DF2": -1.51, "r²SCAN+rVV10": -1.6, "optB88-vdW": -1.88, "BEEF-vdW": -0.92}, "energy_per_area_in_rev-vdW-DF2_eV_per_nm²": -5.8, "change_of_work_function_eV": {"rev-vdW-DF2": -0.86, "r²SCAN+rVV10": -0.81, "optB88-vdW": -0.78, "BEEF-vdW": -0.61}, "change_of_moment_per_molecule_μB": {"rev-vdW-DF2": 0.2, "r²SCAN+rVV10": 0.6, "optB88-vdW": 0.1, "BEEF-vdW": 0.2}, "work_function_of_the_clean_slab_eV": {"rev-vdW-DF2": 5.22, "r²SCAN+rVV10": 5.11, "optB88-vdW": 5.23, "BEEF-vdW": 5.14}, "tilt_of_each_tail_degrees": [47], "thickness_Å": 10.0, "gauche_bonds_within_the_cell's_tails": 0, "each_molecule's_bonds_to_the_face_Å": ["O–Co 1.90, O–Co 1.90, O–Co 1.94"], "packings_relaxed_with_the_potential": 80, "DFT's_other_packings_above_it_eV_per_molecule": [0.03, 0.07]}, {"molecules_per_nm²": 3.17, "area_per_molecule_Å²": 31.5, "molecules_in_the_cell": 1, "k_points": "7×9, and 5×6 in r²SCAN+rVV10", "energy_of_the_equation_per_molecule_eV": {"rev-vdW-DF2": -1.78, "r²SCAN+rVV10": -2.07, "optB88-vdW": -2.14, "BEEF-vdW": -1.18}, "energy_per_area_in_rev-vdW-DF2_eV_per_nm²": -5.7, "change_of_work_function_eV": {"rev-vdW-DF2": -1.46, "r²SCAN+rVV10": -1.55, "optB88-vdW": -1.39, "BEEF-vdW": -1.26}, "change_of_moment_per_molecule_μB": {"rev-vdW-DF2": 0.3, "r²SCAN+rVV10": 0.9, "optB88-vdW": 0.2, "BEEF-vdW": 0.4}, "work_function_of_the_clean_slab_eV": {"rev-vdW-DF2": 5.23, "r²SCAN+rVV10": 5.14, "optB88-vdW": 5.23, "BEEF-vdW": 5.14}, "tilt_of_each_tail_degrees": [59], "thickness_Å": 8.7, "gauche_bonds_within_the_cell's_tails": 0, "each_molecule's_bonds_to_the_face_Å": ["O–Co 2.06, O–Co 2.06, O–Co 2.08, O–Co 2.17, O–Co 2.19"], "packings_relaxed_with_the_potential": 80, "DFT's_other_packings_above_it_eV_per_molecule": [0.06, 0.06]}], "between_the_densities": {"molecules_per_nm²_with_the_lowest_energy_per_molecule": {"rev-vdW-DF2": 4.76, "r²SCAN+rVV10": 4.76, "optB88-vdW": 4.76, "BEEF-vdW": 4.76}, "one_density_is_within_0.05_eV_of_the_lowest_in_every_method": true, "energy_of_each_added_molecule_eV": {"from 3.17 to 3.81 per nm²": {"rev-vdW-DF2": -0.2, "r²SCAN+rVV10": 0.8, "optB88-vdW": -0.6, "BEEF-vdW": 0.3}, "from 3.81 to 4.76 per nm²": {"rev-vdW-DF2": -4.0, "r²SCAN+rVV10": -6.3, "optB88-vdW": -4.7, "BEEF-vdW": -3.0}}, "note": "An added molecule's energy is a small difference between two layers, which magnifies their errors several times."}, "structure_of_one_layer": {"molecules_per_nm²": 4.76, "cell_Å": [[2.463, 4.267, 0.0], [-4.927, 0.0, 0.0], [0.0, 0.0, 36.0]], "atoms_Å": ["Co -2.46 1.42 1.00 held", "Co -1.23 0.71 3.00 held", "Co -2.46 1.39 5.03", "Co -1.13 0.68 6.91", "Co 0.00 1.42 1.00 held", "Co -3.69 0.71 3.00 held", "Co 0.03 1.44 5.04", "Co -3.70 0.71 7.51", "Co -1.23 3.56 1.00 held", "Co 0.00 2.84 3.00 held", "Co -1.26 3.57 5.03", "Co -0.03 2.95 6.90", "Co 1.23 3.56 1.00 held", "Co -2.46 2.84 3.00 held", "Co 1.23 3.56 4.96", "Co -2.54 2.78 6.89", "O -0.49 0.86 8.86", "P -1.25 2.15 9.31", "O -0.51 3.43 8.81", "O -2.72 2.13 8.78", "C -1.38 2.24 11.10", "C -2.30 1.17 11.70", "C -2.73 1.55 13.12", "C -3.69 0.56 13.77", "C -4.15 1.00 15.16", "C -5.09 0.02 15.84", "C -5.55 0.49 17.23", "C -6.47 -0.50 17.92", "H -1.80 3.25 11.28", "H -0.37 2.22 11.53", "H -3.19 1.06 11.06", "H -1.79 0.19 11.70", "H -1.84 1.68 13.76", "H -3.22 2.55 13.09", "H -3.20 -0.44 13.84", "H -4.57 0.41 13.12", "H -3.26 1.17 15.80", "H -4.64 1.99 15.08", "H -5.98 -0.14 15.20", "H -4.60 -0.96 15.93", "H -6.05 1.47 17.13", "H -4.66 0.67 17.86", "H -6.79 -0.14 18.91", "H -7.38 -0.69 17.32", "H -5.97 -1.48 18.07"]}, "run_times": ["rev-vdW-DF2 relaxation of a molecule in VASP, with the learned potential PET-MAD-S choosing the steps, 4 runs (31 atoms): 406 to 775 s each on 32 vCPUs (AMD EPYC).", "single points of a molecule in VASP, in rev-vdW-DF2, optB88-vdW, BEEF-vdW (31 atoms): 419 s on 32 vCPUs (AMD EPYC).", "single points of a molecule in VASP, in r²SCAN+rVV10 (31 atoms): 472 s on 32 vCPUs (AMD EPYC).", "rev-vdW-DF2 relaxation of a molecule in VASP, with the learned potential PET-MAD-S choosing the steps (2 atoms): 160 s on 8 vCPUs (AMD EPYC).", "single points of a molecule in VASP, in rev-vdW-DF2, optB88-vdW, BEEF-vdW (2 atoms): 206 s on 8 vCPUs (AMD EPYC).", "single points of a molecule in VASP, in r²SCAN+rVV10 (2 atoms): 183 s on 8 vCPUs (AMD EPYC).", "search over packings with the learned potential PET-MAD-S and D3, 3 runs (45 to 53 atoms): 217 to 681 s each on 16 vCPUs (AMD EPYC, Intel Xeon).", "rev-vdW-DF2 relaxation in VASP, with the learned potential PET-MAD-S choosing the steps, 13 runs (16 to 49 atoms): 1,639 to 8,425 s each on 16 vCPUs (AMD EPYC).", "single points in VASP, in rev-vdW-DF2, optB88-vdW, BEEF-vdW, with spin, 6 runs (16 to 53 atoms): 2,279 to 4,793 s each on 32 vCPUs (AMD EPYC, Intel Xeon).", "single points in VASP, in r²SCAN+rVV10, with spin, 6 runs (16 to 53 atoms): 3,394 to 6,223 s each on 32 vCPUs (AMD EPYC, Intel Xeon).", "rev-vdW-DF2 relaxation in VASP, with the learned potential PET-MAD-S choosing the steps, 4 runs (53 atoms): 2,628 to 8,606 s each on 32 vCPUs (AMD EPYC, Intel Xeon)."]}